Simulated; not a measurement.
{"formula": "Al2(SeO3)3", "space_group": "P6_3/m", "property": "elastic stiffness", "method": {"name": "r²SCAN, from the stresses under strains of about 1% with the atoms relaxed, at 0 K", "program": "dft", "known_error": "In our tests of r²SCAN on semiconductors and insulators without moments, the bulk modulus was typically 6% from the measured one (167 crystals), and the shear modulus 4%, mostly too high (57)."}, "notes": ["The constants are the independent ones, in Voigt's notation, with x along a and y in the plane of a and b.", "The first three moduli are a polycrystal's, as Hill's means of Reuss's and Voigt's bounds, and they give the sound speeds and the Debye temperature. The hydrostatic bulk modulus is a single crystal's, in the limit of zero pressure. The minimum conductivity is Cahill's estimate of what vibrations alone would carry in the same solid fully disordered, at high temperature, and isn't the crystal's.", "An elastically stable crystal can still have unstable vibrations.", "The remaining notes are on the crystal's structure and ground state.", "The gap in r²SCAN is typically 20 to 30% too narrow, by our tests."], "caution": "Some of these results are doubtful; see the notes after them.", "values": {"bulk_modulus_GPa": 43.1, "shear_modulus_GPa": 26.8, "young_modulus_GPa": 66.6, "poisson_ratio": 0.24, "elastically_stable": true, "elastic_constants_GPa": {"C11": 58.1, "C12": 31.0, "C13": 13.6, "C33": 185, "C44": 31.8}, "density_g_per_cm3": 3.9, "hydrostatic_bulk_modulus_GPa": 39.8, "bulk_modulus_bounds_GPa": [39.8, 46.4], "shear_modulus_bounds_GPa": [21.9, 31.6], "universal_anisotropy_index": 2.4, "bulk_over_shear_modulus": 1.61, "young_moduli_along_x_y_z_GPa": [41.3, 41.3, 181], "linear_compressibilities_along_x_y_z_per_TPa": [10.6, 10.6, 3.84], "longitudinal_sound_speed_km_per_s": 4.5, "transverse_sound_speed_km_per_s": 2.62, "mean_sound_speed_km_per_s": 2.91, "debye_temperature_K": 366, "minimum_lattice_thermal_conductivity_W_per_m_K": 0.97}, "structure": {"cell": {"a": 7.749, "c": 7.12}, "sites": [["Al", "4f", "1/3", "2/3", 0.0562], ["Se", "6h", 0.3119, 0.0389, 0.25], ["O", "6h", 0.1264, 0.5302, 0.25], ["O", "12i", 0.1836, 0.755, 0.5646]], "relaxed_in": "r²SCAN", "starting_structure": "a guess, made by putting other elements into another crystal's structure, and relaxing or resizing it with learned potentials"}, "ground_state": {"method": "r²SCAN", "program": "dft", "energy_above_hull_meV_per_atom": 0, "magnetic_order": "none"}, "notes_on_the_results": {"notes": ["The crystal is so anisotropic that its polycrystal's shear modulus, and what follows from that, is only a rough guide."]}, "run_times": {"this_property": ["r²SCAN relaxation in a fixed cell for the elastic constants, 5 runs (28 atoms, 4×4×4 k-mesh): from 12 s (2 steps) to 47 s (6 steps) on 16 vCPUs (AMD EPYC), summing to 2.3 min."]}}